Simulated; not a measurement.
{"formula": "La5Bi4S", "space_group": "Immm", "property": "Bader charges", "method": {"name": "r²SCAN+rVV10, with Bader's analysis of the density", "program": "our DFT code", "known_error": "In our tests on over 100 crystals, our DFT code's and VASP's mean charges of an element differed by 0.01 e in the median, and by about 0.3 e at most, in perchlorates, where our DFT code's match a calculation with all the electrons."}, "notes": ["Sites are numbered by element in the order of the structure's list, and are given only where an element's atoms differ by 0.05 e or more.", "A Bader charge is not an oxidation state: in a salt it's usually smaller, and in an alloy it also counts how the atoms share the space.", "Our own script averages the atoms' charges, and gives any maximum of the density on a bond between two like atoms of a non-metal or metalloid to those atoms.", "Electrons between the atoms, as in an electride, count as an atom's unless the density has a maximum there.", "The values leave out spin–orbit coupling."], "values": {"mean_charges_e": {"La": 1.56, "Bi": -1.58, "S": -1.49}, "charges_of_unlike_sites_e": {"La1": 1.57, "La2": 1.52, "La3": 1.59}, "mean_basin_volumes_Å3": {"La": 24.9, "Bi": 45.8, "S": 33.6}}, "structure": {"cell": {"a": 4.57, "b": 6.517, "c": 22.92}, "sites": [["La", "2a", 0, 0, 0], ["La", "4i", 0, 0, 0.202], ["La", "4i", 0, 0, 0.4091], ["Bi", "4j", 0.5, 0, 0.0996], ["Bi", "4j", 0.5, 0, 0.3056], ["S", "2d", 0.5, 0, 0.5]], "relaxed_in": "r²SCAN+rVV10", "starting_structure": "a guess, made by putting other elements into a known structure and scaling its cell"}, "ground_state": {"method": "r²SCAN+rVV10", "program": "our DFT code", "energy_above_hull_meV_per_atom": 50, "magnetic_order": "none"}, "run_times": {"this_property": ["Our DFT code, r²SCAN+rVV10 single point with Bader charges (10 atoms, 336 k-points): 20 s on 16 vCPUs (AMD EPYC)."]}}